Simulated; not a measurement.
{"material": "R-3m NiCl₂(0001) on Cmcm BaZnOS(110)", "family": "junctions of semiconductors and insulators", "design": {"substrate": "BaZnOS", "film": "NiCl2", "fit": 1}, "method": "One abrupt interface between two stoichiometric slabs in vacuum, at 0 K, with the film strained to the substrate. Indices are on the axes of each space group's standard setting. Each crystal was relaxed beforehand in r²SCAN+rVV10 in VASP. The learned potential PET-MAD ranked its faces and endings, and with D3 chose the arrangement, and but for magnetic metals and some other magnets set the film's thinning and inner displacements and each slab's far face, which DFT holds as they are. r²SCAN+rVV10 in our DFT code (PAW, 480 eV, dipole correction) relaxed up to 6 Å on each side of the interface, and the same atoms of each slab alone, for up to three pairs of endings. The values are those of the pair with the highest work of separation less the cost of its two cuts, which is the potential's less what the bare slabs gain in DFT. Band edges are those of the unstrained bulk crystals in HSE06, plus any spin–orbit shift from r²SCAN in VASP, lined up by the atoms' potentials in each slab's middle, and followed to the interface along any field there.", "check_against_measurements": {"summary": "The valence offsets were compared with published measurements on 103 pairs, whatever face was measured, and the conduction offsets on 40, many of them derived from measured gaps. They were 0.91 and 0.93 eV off (root mean square). Half of the valence offsets were within 0.38 eV, but 19 missed by over 1 eV, and the worst by 3.9 eV. Sorted afterwards, those with a face that is said to be made neutral by a partly filled plane, or with a warning of a field, did no better than predicting no change, and those with a gap of over 6 eV were about 1.2 eV off. The work and the dipole are unchecked. About a fifth of the library was added after this comparison: most of its magnets, ordered alloys and semimetals, every crystal of over 24 atoms, and those with Pr, Nd or a noble gas.", "properties": {"valence offset": {"bar": "missed, with a mean error in a change of 0.92 eV, against a bar of 0.35 and 1.76 for predicting no change", "least_change_taken_as_resolved": "0.95 eV"}, "conduction offset": {"bar": "missed, with a mean error in a change of 0.70 eV, against a bar of 0.35 and 1.42 for predicting no change", "least_change_taken_as_resolved": "0.95 eV"}}}, "known_limit": "Our DFT code often warns that a k-mesh, which is shifted off Γ, lacks the crystal's symmetry. For 107 bulk crystals with that warning, the HSE06 gaps were within 0.1 eV of VASP's. Its effect on the slabs is untested.", "warnings": ["HSE06 can miss a magnet's gap by over 1 eV. It makes those of iron(III)'s and chromium(III)'s oxides too wide, and those of manganese(II)'s compounds too narrow.", "Nothing tests how far the two crystals would react in time, or whether this interface could be grown. Other faces, endings or oxygen contents can give very different values."], "caution": "Some of these results are doubtful; see the notes after them.", "substrate": {"formula": "BaZnOS", "space_group": "Cmcm", "lattice_lengths_A": [3.932, 12.838, 6.094], "face": "(110)", "cells_in_the_ending": 1, "outer_planes_before_relaxing": "Zn, O₂ at 0.4 Å, Zn at 0.7 Å, S at 1.5 Å", "on_the_relaxed_bare_face": "each element's outermost atom lies at a depth of 0.0 Å for Zn, 0.4 Å for O, 1.1 Å for S and 1.5 Å for Ba", "hse06_gap_eV": 3.38, "r2scan_rvv10_gap_without_spin_orbit_coupling_eV": 2.62, "spin_orbit_coupling_included": true, "bare_ionisation_energy_eV": 5.3, "bare_electron_affinity_eV": 1.92}, "film": {"formula": "NiCl2", "space_group": "R-3m", "lattice_lengths_A": [3.446, 3.446, 17.095], "face": "(0001)", "cells_in_the_ending": 1, "outer_planes_before_relaxing": "Cl, Ni at 1.3 Å, Cl at 2.6 Å", "on_the_relaxed_bare_face": "each element's outermost atom lies at a depth of 0.0 Å for Cl and 1.3 Å for Ni", "note": "The lattice lengths are the unstrained crystal's, and the bare levels the strained film's.", "hse06_gap_eV": 4.23, "r2scan_rvv10_gap_without_spin_orbit_coupling_eV": 2.34, "spin_orbit_coupling_included": false, "bare_ionisation_energy_eV": 8.12, "bare_electron_affinity_eV": 3.89}, "fit": "4 cells of NiCl₂(0001) on 1 of BaZnOS(110), with [01-10] along [001], in 40.9 Å² and 88 atoms; the film is strained by +2.1% and −2.6% in the plane and +0.3% along its normal", "values": {"valence_offset_eV": -2.72, "conduction_offset_eV": -1.87, "work_of_separation_J_per_m2": 0.34, "shortest_distance_across_A": 2.49, "interface_dipole_eV": 0.1, "alignment": "staggered (type II), with the lower conduction edge in NiCl₂ and the higher valence edge in BaZnOS"}, "standard_errors": {}, "definitions": {"valence_offset_eV": "The film's valence edge less the substrate's.", "conduction_offset_eV": "The film's conduction edge less the substrate's.", "work_of_separation_J_per_m2": "The energy to part the interface into two relaxed slabs, with the film still strained.", "shortest_distance_across_A": "The shortest distance between an atom of the substrate and one of the film.", "interface_dipole_eV": "How far joining raises the film's levels against the substrate's, from where a common vacuum level puts them."}, "search": ["the learned potential PET-MAD, with D3's dispersion, relaxed 30 placings of 3 pairs of endings, and has a work of separation of 0.42 J/m² for this one", "BaZnOS ends, before relaxing and in one cell of its face, in Zn, O₂ at 0.4 Å, Zn at 0.7 Å, S at 1.5 Å", "NiCl₂ ends, before relaxing and in one cell of its face, in Cl, Ni at 1.3 Å, Cl at 2.6 Å", "the potential has no spin, and was given Mg in place of Ni", "in the search, magnetic NiCl₂ kept its bulk's structure throughout"], "other_endings": ["in the same DFT with BaZnOS ending in S, Ba at 0.3 Å, Ba at 1.1 Å, S at 1.5 Å, which ranks 0.09 J/m² behind: valence offset −2.57 eV, conduction offset −1.71 eV, dipole +0.43 eV and work of separation 0.25 J/m², with a bare ionisation energy of 5.13 eV for BaZnOS and Cl–S nearest across (its joined cell's furthest atom, of S, moved 0.31 Å)", "in the same DFT with BaZnOS ending in Ba, S at 0.3 Å, Zn at 1.1 Å, O₂ at 1.5 Å, which ranks 0.14 J/m² behind: valence offset −2.60 eV, conduction offset −1.74 eV, dipole +0.90 eV and work of separation 0.29 J/m², with a bare ionisation energy of 4.62 eV for BaZnOS and Cl–Ba nearest across (its joined cell's furthest atom, of Zn, moved 0.37 Å)"], "bonding": "shortest distance across 2.49 Å (Cl–Zn, the film's atom first); contacts within 1.17 times their covalent radii and 0.7 Å of both atoms' shortest: Cl–Zn 2.4 per nm² at 2.49 Å", "magnetism": ["bulk NiCl₂ is antiferromagnetic, with 1.6 µB on Ni, which came lowest from 4 collinear starts in VASP's r²SCAN before it was relaxed, by 2 meV for each magnetic atom; longer and non-collinear orders weren't tried, and the real crystal's may differ", "in our DFT code's spheres, which differ from VASP's, its magnetic atoms nearest the interface have 1.6 µB on Ni, against 1.6 µB on Ni at the bare face; inside the slab they have 1.6 µB on Ni", "NiCl₂'s cells are counted as magnetic ones, and its slab's moments needn't cancel", "with spins started as in the bulk, the joined cell has −0.1 µB, and its parts 0.0"], "moments_of_the_structures_atoms_bohr_magnetons": [0.0, 0.0, 0.0, 0.0, 0.0, 0.0, 0.0, 0.0, 0.0, 0.0, -0.0, 0.0, 0.0, 0.0, 0.0, 0.0, 0.0, 0.0, 0.0, 0.0, 0.0, 0.0, 0.0, 0.0, 0.0, 0.0, 0.0, 0.0, 0.0, 0.0, 0.0, 0.0, 0.0, 0.0, 0.0, 0.01, 0.0, 0.02, 0.02, 0.0, -0.17, -1.59, -0.17, 0.17, 1.59, 0.17, -0.17, -1.58, -0.17, 0.16, 1.56, 0.17, -0.17, -1.59, -0.17, 0.17, 1.59, 0.17, -0.17, -1.58, -0.17, 0.17, 1.57, 0.16, -0.17, -1.59, -0.17, 0.17, 1.59, 0.17, -0.17, -1.58, -0.17, 0.17, 1.57, 0.17, -0.17, -1.59, -0.17, 0.17, 1.59, 0.17, -0.17, -1.58, -0.17, 0.16, 1.56, 0.15], "structure": {"cell_A": [[6.094, 0.0, 0.0], [0.0, 6.713, 0.0], [0.0, 0.0, 53.76]], "symbols": "S Ba Ba S Zn O O Zn S Ba Ba S Zn O O Zn S Ba Ba S Zn O O Zn S Ba Ba S Zn O O Zn S Ba Ba S Zn O O Zn Cl Ni Cl Cl Ni Cl Cl Ni Cl Cl Ni Cl Cl Ni Cl Cl Ni Cl Cl Ni Cl Cl Ni Cl Cl Ni Cl Cl Ni Cl Cl Ni Cl Cl Ni Cl Cl Ni Cl Cl Ni Cl Cl Ni Cl Cl Ni Cl", "substrate_atoms": 40, "positions_from_the_learned_potential_A": [[1.52, 3.46, 6.84], [4.57, 2.95, 7.42], [1.52, 0.07, 8.08], [4.57, 6.02, 8.17], [1.52, 3.24, 9.1], [3.06, 2.08, 9.58], [6.07, 2.08, 9.58], [4.57, 0.82, 9.9], [1.52, 5.02, 10.66], [4.57, 3.99, 11.03], [1.52, 1.37, 11.81], [4.57, 0.29, 12.16], [1.52, 4.47, 12.92], [3.05, 3.26, 13.29], [0.0, 3.26, 13.29], [4.57, 2.05, 13.66], [1.52, 6.21, 14.44], [4.57, 5.15, 14.77], [1.52, 2.52, 15.57], [4.57, 1.46, 15.9], [1.52, 5.62, 16.68], [3.05, 4.41, 17.05], [0.0, 4.41, 17.05], [4.57, 3.2, 17.42], [1.52, 0.65, 18.2], [4.57, 6.3, 18.53], [1.52, 3.67, 19.33], [4.57, 2.61, 19.66], [1.53, 0.01, 20.48], [3.05, 5.52, 20.78], [0.01, 5.51, 20.77], [4.58, 4.36, 21.26], [1.53, 1.84, 21.89], [4.58, 0.82, 22.24], [1.53, 4.67, 23.13], [4.58, 3.64, 23.51], [1.53, 0.89, 23.98], [3.04, 6.55, 24.16], [0.02, 6.56, 24.16], [4.58, 5.6, 24.64], [2.55, 5.51, 46.92], [0.52, 5.51, 45.6], [1.54, 0.47, 44.28], [0.52, 5.51, 41.21], [1.54, 0.47, 39.89], [2.55, 5.51, 38.57], [1.54, 0.47, 35.5], [2.55, 5.51, 34.17], [3.57, 0.47, 32.85], [2.55, 5.51, 29.78], [0.52, 5.51, 28.46], [1.54, 0.47, 27.14], [2.55, 2.15, 46.92], [0.52, 2.15, 45.6], [1.54, 3.83, 44.28], [0.52, 2.15, 41.21], [1.54, 3.83, 39.89], [2.55, 2.15, 38.57], [1.54, 3.83, 35.5], [2.55, 2.15, 34.17], [3.57, 3.83, 32.85], [2.55, 2.15, 29.78], [0.52, 2.15, 28.46], [1.54, 3.83, 27.14], [5.6, 0.47, 46.92], [3.57, 0.47, 45.6], [4.58, 2.15, 44.28], [3.57, 0.47, 41.21], [4.58, 2.15, 39.89], [5.6, 0.47, 38.57], [4.58, 2.15, 35.5], [5.6, 0.47, 34.17], [0.52, 2.15, 32.85], [5.6, 0.47, 29.78], [3.57, 0.47, 28.46], [4.58, 2.15, 27.14], [5.6, 3.83, 46.92], [3.57, 3.83, 45.6], [4.58, 5.51, 44.28], [3.57, 3.83, 41.21], [4.58, 5.51, 39.89], [5.6, 3.83, 38.57], [4.58, 5.51, 35.5], [5.6, 3.83, 34.17], [0.52, 5.51, 32.85], [5.6, 3.83, 29.78], [3.57, 3.83, 28.46], [4.58, 5.51, 27.14]], "relaxed_positions_A": [[1.52, 3.46, 6.84], [4.57, 2.95, 7.42], [1.52, 0.07, 8.08], [4.57, 6.02, 8.17], [1.52, 3.24, 9.1], [3.06, 2.08, 9.58], [6.07, 2.08, 9.58], [4.57, 0.82, 9.9], [1.52, 5.02, 10.66], [4.57, 3.99, 11.03], [1.52, 1.37, 11.81], [4.57, 0.29, 12.16], [1.52, 4.47, 12.92], [3.05, 3.26, 13.29], [0.0, 3.26, 13.29], [4.57, 2.05, 13.66], [1.52, 6.21, 14.44], [4.57, 5.15, 14.77], [1.52, 2.52, 15.57], [4.57, 1.46, 15.9], [1.52, 5.62, 16.68], [3.05, 4.41, 17.05], [0.0, 4.41, 17.05], [4.57, 3.2, 17.42], [1.52, 0.65, 18.2], [4.57, 6.3, 18.53], [1.52, 3.67, 19.33], [4.57, 2.61, 19.66], [1.53, 0.01, 20.46], [3.04, 5.52, 20.8], [0.01, 5.51, 20.8], [4.57, 4.35, 21.26], [1.53, 1.83, 21.9], [4.58, 0.81, 22.24], [1.53, 4.67, 23.11], [4.58, 3.64, 23.51], [1.53, 0.9, 23.98], [3.04, 6.57, 24.2], [0.02, 6.57, 24.2], [4.58, 5.59, 24.66], [2.58, 5.51, 46.93], [0.55, 5.51, 45.6], [1.56, 0.47, 44.28], [0.55, 5.51, 41.21], [1.56, 0.47, 39.89], [2.58, 5.51, 38.57], [1.56, 0.47, 35.5], [2.58, 5.51, 34.18], [3.59, 0.47, 32.85], [2.55, 5.5, 29.78], [0.54, 5.51, 28.47], [1.55, 0.48, 27.14], [2.58, 2.15, 46.93], [0.55, 2.15, 45.6], [1.56, 3.83, 44.28], [0.55, 2.15, 41.21], [1.56, 3.83, 39.89], [2.58, 2.15, 38.57], [1.56, 3.83, 35.5], [2.58, 2.15, 34.18], [3.59, 3.83, 32.85], [2.53, 2.15, 29.79], [0.51, 2.15, 28.45], [1.54, 3.83, 27.1], [5.62, 0.47, 46.93], [3.59, 0.47, 45.6], [4.61, 2.15, 44.28], [3.59, 0.47, 41.21], [4.61, 2.15, 39.89], [5.62, 0.47, 38.57], [4.61, 2.15, 35.5], [5.62, 0.47, 34.18], [0.55, 2.15, 32.85], [5.58, 0.47, 29.78], [3.56, 0.49, 28.46], [4.59, 2.14, 27.11], [5.62, 3.83, 46.93], [3.59, 3.83, 45.6], [4.61, 5.51, 44.28], [3.59, 3.83, 41.21], [4.61, 5.51, 39.89], [5.62, 3.83, 38.57], [4.61, 5.51, 35.5], [5.62, 3.83, 34.18], [0.55, 5.51, 32.85], [5.59, 3.83, 29.77], [3.56, 3.8, 28.46], [4.59, 5.5, 27.15]], "largest_force_eV_per_A": 0.042}, "notes_on_the_results": {"warnings": ["The slab of BaZnOS carries a field, by which its levels are put 0.14 eV higher at the interface than in its middle. The values are less sure for that."]}, "run_times": ["structure search with the learned potential PET-MAD and D3 (88 atoms): 117 s on 16 vCPUs (AMD EPYC).", "r²SCAN+rVV10 potentials and edges of a bulk crystal in our DFT code, 2 runs (6 to 8 atoms): 7 to 8 s each on 16 vCPUs (AMD EPYC, Intel Xeon).", "HSE06 band edges of a bulk crystal in our DFT code, 2 runs (6 to 8 atoms): 10 to 24 s each on 16 vCPUs (AMD EPYC, Intel Xeon).", "r²SCAN+rVV10 relaxation of a slab in our DFT code, 7 runs (40 to 88 atoms): 28 to 2,294 s each on 16 vCPUs (AMD EPYC, Intel Xeon).", "r²SCAN+rVV10 single point of a slab in our DFT code, 7 runs (40 to 88 atoms): 24 to 756 s each on 16 vCPUs (AMD EPYC, Intel Xeon)."]}